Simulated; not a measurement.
{"series": "Pairs of Ga on a site of Zr with a defect on a site of Zr in monoclinic ZrO2, at the charge 0", "what_changes": "the partner", "about": "These values are gathered from the members' own records, and the series may have further members that aren't given here. A pair of members is compared in the methods that have both. The methods disagree on it if two put it in opposite orders, each by more than any stated margin, and it's otherwise too close to tell if one is within that margin. Signs are counted likewise. A percentage is null where the mean size is within the margin. Agreement between methods doesn't show that they're right.", "quantities": [{"quantity": "the relaxation volume, in Å³", "methods_and_checks": ["Plane-wave PAW DFT, from supercells' stresses, with each method on its own lattice. Against measurements, and as a share of their mean size, HSE06 missed the volumes of 12 dopants in Si, Ge, GaAs and diamond by 20% on average, the pressure shifts of 16 levels in Si, Ge, GaAs and InP by 19%, and the traceless dipoles of 6 defects in Si and diamond by 26%, with every clear sign right. Most of those levels' shifts are largely the band's own. No other host was checked, and so no oxide or nitride."], "members": [{"member": "Al on a site of Zr", "HSE06": -4.4, "DD-r²SCAN": -3.9, "r²SCAN": -3.7}, {"member": "Ga on a site of Zr", "HSE06": -1.4, "DD-r²SCAN": -1.0, "r²SCAN": -0.6}, {"member": "Nb on a site of Zr", "HSE06": -6.3, "DD-r²SCAN": -6.0, "r²SCAN": -5.6}, {"member": "Ta on a site of Zr", "HSE06": -6.4, "DD-r²SCAN": -6.3, "r²SCAN": -6.0}], "agreement": {"margin": 0.7, "all methods": {"on_each_member's_sign": {"agree": 3, "disagree": 0, "too_close_to_tell": 1}, "on_each_pair's_order": {"agree": 5, "disagree": 0, "too_close_to_tell": 1}}, "DD-r²SCAN against HSE06": {"on_each_member's_sign": {"agree": 4, "disagree": 0}, "on_each_pair's_order": {"agree": 5, "disagree": 0, "too_close_to_tell": 1}, "mean_difference": 0.325, "mean_absolute_difference_as_percent_of_the_mean_size": 7.0, "mean_absolute_difference_in_changes_between_members_as_percent_of_their_mean_size": 7.7}, "r²SCAN against HSE06": {"on_each_member's_sign": {"agree": 3, "disagree": 0, "too_close_to_tell": 1}, "on_each_pair's_order": {"agree": 5, "disagree": 0, "too_close_to_tell": 1}, "mean_difference": 0.65, "mean_absolute_difference_as_percent_of_the_mean_size": 14.1, "mean_absolute_difference_in_changes_between_members_as_percent_of_their_mean_size": 7.1}}}]}